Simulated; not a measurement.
{"property": "migration barrier, by several methods", "host": "Si", "host_structure": "diamond-cubic", "defect": "interstitial Zn", "charge": 0, "unpaired_electrons": 0, "definition": "The highest point of the lowest path that was found on which the guest can travel without end in at least one direction, counted from the defect's lowest form (a form is a relaxed local minimum), at a fixed charge and spin. As for diffusion in equilibrium, the path needn't pass through that form, though a guest that starts there has to get out of it first. The guest may take a host atom's site while that atom stays beside it (within 3.3 Å for the lowest form, unless the path has a lower one, and about 4.7 Å on the way, or 0.3 Å more in the larger cell). It leaves out the energy to form the defect, and any trapping at others. That path is r²SCAN's, for travel in all three dimensions. A rough first look in r²SCAN tried the charges +2 and 0. This one was taken as the lowest of those over part of the gap. It needn't be the stable one at a given Fermi level.", "in_every_method": "The structures are r²SCAN's, in fixed supercells on the host's r²SCAN lattice, and the other methods' values are at those. A method shares the doubts of those that it builds on. There is no zero-point, thermal or spin–orbit term, and the two functionals have no added dispersion term. The values are for supercells with no spin polarisation, and a state with opposite moments on two parts of the defect can be lower.", "check_against_measurements": "The measured barriers were of guests and vacancies, mostly in silicon, all under 2.1 eV, and none of a halogen. RPA+ and CCSD(T) came no nearer than r²SCAN. The search can miss a lower form or path, which no later method would mend, and a measured barrier can include trapping or be along a harder direction.", "methods": [{"method": "r²SCAN", "program": "dft", "how": "Plane-wave PAW DFT, on the host's r²SCAN lattice, with the supercell fixed and all atoms free. Forms were relaxed from many starts and joined by climbing-image elastic bands, in r²SCAN at 420 eV, in 64 sites with 2×2×2 k-points. The search then went on from its low forms and hops in 216 sites with one mean-value k-point. In all it took 81 relaxations and 50 bands in r²SCAN. r²SCAN's barrier is from single points on the deciding structures, at 520 eV with 2×2×2 k-points. Those runs were made earlier, and aren't among the times below.", "known_error": "It missed 20 measured barriers in covalent semiconductors by 0.11 eV on average (at worst 0.75 too low).", "barrier_eV": 0.89}, {"method": "HSE06", "program": "dft", "how": "r²SCAN's value, plus the change from r²SCAN to HSE06 in self-consistent single points, in 64 sites at 520 eV with 2×2×2 k-points.", "known_error": "It missed 20 measured barriers in covalent semiconductors by 0.14 eV on average (at worst 0.76 too low).", "barrier_eV": 0.98}, {"method": "RPA+ on r²SCAN's orbitals", "program": "dft", "how": "r²SCAN's value, plus the change from r²SCAN to exact exchange with random-phase correlation and a local short-range correction, evaluated once on r²SCAN's orbitals. That is for the whole cell of 64 sites at 500 eV, without the cores' correlation, at one k-point.", "known_error": "It missed 19 measured barriers in covalent semiconductors by 0.11 eV on average (at worst 0.78 too low). Another k-point moved its change by up to 0.24 eV in a test with a small gap, and by 0.03 or less in four others.", "why_null": "At none of the three k-points that were tried did every structure converge with a gap of over 0.15 eV.", "barrier_eV": null}, {"method": "RPA+ on HSE06's orbitals", "program": "dft", "how": "HSE06's value, plus the change from HSE06 to exact exchange with random-phase correlation and a local short-range correction, evaluated once on HSE06's orbitals. That is for the whole cell of 64 sites at 500 eV, without the cores' correlation, at the one k-point (½, ½, 0).", "known_error": "It missed 20 measured barriers in covalent semiconductors by 0.11 eV on average (at worst 0.77 too low). Other k-points moved its change by up to 0.05 eV in five hops in Si and Ge.", "doubts": ["Some of these results are doubtful; see the notes after them."], "barrier_eV": 0.95, "each_run_with_its_scf": ["7.9 minutes on 32 vCPUs, with 18 GiB", "7.9 minutes on 32 vCPUs, with 18 GiB"], "notes_on_the_results": {"doubts": ["HSE06's gap at that k-point is only 0.18 eV in one structure, and the RPA is unsure at small gaps.", "The program warned of excitonic_instability and gap_may_close, as given below."]}}, {"method": "CCSD(T) embedded in RPA+", "program": "dft", "how": "The value in RPA+ on HSE06's orbitals, plus the change when coupled cluster with singles, doubles and perturbative triples replaces it for 54 electrons on and around 1 Zn and 7 Si, in the same cell and at the same k-point. It keeps about 8 to 11 virtual natural orbitals for each occupied one, with an MP2 correction for more. The rest of the crystal stays in RPA+.", "known_error": "It missed 20 measured barriers in covalent semiconductors by 0.11 eV on average (at worst 0.73 too low). A larger region or more virtual orbitals moved it by up to 0.03 eV in five simple closed-shell hops.", "doubts": ["Some of these results are doubtful; see the notes after them."], "barrier_eV": 0.96, "each_run_with_its_scf_and_rpa": ["28.5 minutes on 32 vCPUs, with 38 GiB", "23.6 minutes on 32 vCPUs, with 38 GiB"], "notes_on_the_results": {"doubts": ["The program warned of embedding_orbital_count_uncertain, excitonic_instability and gap_may_close, as given below."]}}], "warnings_in_those_runs": {"gap_may_close": "In an SCF for embedding: The band gap may be spurious or overestimated because this calculation uses exact exchange with too few k-points.", "excitonic_instability": "This calculation may have missed a lower-energy state that has a band gap or unpaired electrons.", "correlation_precision": "With these settings, the correlated method runs partly below double precision.", "embedding_orbital_count_uncertain": "The ccsd_t region doesn't have a well-defined number of occupied orbitals, so its energy can jump between runs."}, "structures": {"about": "r²SCAN's places in the smaller cell, in Å, of the atoms near the change, at the minimum and then at the saddle, where like atoms are paired by nearness. The saddle needn't lie beside the minimum, so the arrows needn't show a single hop, and an atom's periodic image may be nearer to the guest than the place that is shown. A star marks CCSD(T)'s region.", "unit_cell_ang": [[5.444, 0.0, 0.0], [0.0, 5.444, 0.0], [0.0, 0.0, 5.444]], "supercell_ang": [[0.0, -10.888, 0.0], [-10.888, 0.0, 0.0], [0.0, 0.0, -10.888]], "atoms": ["Zn* 0.00 0.00 0.00 → -0.67 0.67 0.67", "Si* 1.42 1.41 1.41 → 1.48 1.39 1.38", "Si* -1.41 -1.42 1.41 → -1.39 -1.48 1.38", "Si* 0.00 0.00 2.75 → 0.03 -0.03 2.83", "Si* 0.00 2.75 -0.01 → 0.03 2.84 -0.03", "Si* -1.41 1.41 -1.42 → -1.39 1.39 -1.49", "Si* -2.75 0.00 -0.01 → -2.83 -0.03 -0.03", "Si* 1.41 -1.41 -1.42 → 1.34 -1.34 -1.34", "Si 0.00 -2.76 -0.01 → 0.00 -2.75 -0.01", "Si 2.76 0.00 -0.01 → 2.76 0.00 -0.01", "Si 0.00 0.00 -2.76 → 0.00 0.00 -2.76"]}, "run_times": ["r²SCAN single point, in the DFT code, 2 runs (65 atoms): 11 to 12 s each on 16 vCPUs (AMD EPYC).", "HSE06 single point, in the DFT code, 2 runs (65 atoms): 70 to 202 s each on 16 vCPUs (AMD EPYC).", "RPA+ single point on r²SCAN's orbitals, in the DFT code, 5 runs (65 atoms): 319 to 445 s each on 32 vCPUs (AMD EPYC).", "RPA+ single point on r²SCAN's orbitals, in the DFT code, with no result (65 atoms): 22 s on 32 vCPUs (AMD EPYC).", "RPA+ single point on HSE06's orbitals, in the DFT code, 2 runs (65 atoms): 475 to 478 s each on 32 vCPUs (AMD EPYC).", "CCSD(T) within RPA+ single point on HSE06's orbitals, in the DFT code, 2 runs (65 atoms): 1,417 to 1,712 s each on 32 vCPUs (AMD EPYC)."]}